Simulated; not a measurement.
{"material": "C2/m AlNbO₄(20-1) on P-3m1 La₂O₃(01-11)", "family": "junctions of semiconductors and insulators", "design": {"substrate": "La2O3", "film": "AlNbO4", "fit": 1}, "method": "One abrupt interface between two stoichiometric slabs in vacuum, at 0 K, with the film strained to the substrate. Indices are on the axes of each space group's standard setting. Each crystal was relaxed beforehand in r²SCAN+rVV10 in VASP. The learned potential PET-MAD ranked its faces and endings, and with D3 chose the arrangement, and but for magnetic metals and some other magnets set the film's thinning and inner displacements and each slab's far face, which DFT holds as they are. r²SCAN+rVV10 in our DFT code (PAW, 480 eV, dipole correction) relaxed up to 6 Å on each side of the interface, and the same atoms of each slab alone, for up to three pairs of endings. The values are those of the pair with the highest work of separation less the cost of its two cuts, which is the potential's less what the bare slabs gain in DFT. Band edges are those of the unstrained bulk crystals in HSE06, plus any spin–orbit shift from r²SCAN in VASP, lined up by the atoms' potentials in each slab's middle, and followed to the interface along any field there.", "check_against_measurements": {"summary": "The valence offsets were compared with published measurements on 103 pairs, whatever face was measured, and the conduction offsets on 40, many of them derived from measured gaps. They were 0.91 and 0.93 eV off (root mean square). Half of the valence offsets were within 0.38 eV, but 19 missed by over 1 eV, and the worst by 3.9 eV. Sorted afterwards, those with a face that is said to be made neutral by a partly filled plane, or with a warning of a field, did no better than predicting no change, and those with a gap of over 6 eV were about 1.2 eV off. The work and the dipole are unchecked. About a fifth of the library was added after this comparison: most of its magnets, ordered alloys and semimetals, every crystal of over 24 atoms, and those with Pr, Nd or a noble gas.", "properties": {"valence offset": {"bar": "missed, with a mean error in a change of 0.92 eV, against a bar of 0.35 and 1.76 for predicting no change", "least_change_taken_as_resolved": "0.95 eV"}, "conduction offset": {"bar": "missed, with a mean error in a change of 0.70 eV, against a bar of 0.35 and 1.42 for predicting no change", "least_change_taken_as_resolved": "0.95 eV"}}}, "known_limit": "Our DFT code often warns that a k-mesh, which is shifted off Γ, lacks the crystal's symmetry. For 107 bulk crystals with that warning, the HSE06 gaps were within 0.1 eV of VASP's. Its effect on the slabs is untested.", "warnings": ["Nothing tests how far the two crystals would react in time, or whether this interface could be grown. Other faces, endings or oxygen contents can give very different values."], "caution": "Some of these results are doubtful; see the notes after them.", "substrate": {"formula": "La2O3", "space_group": "P-3m1", "lattice_lengths_A": [3.924, 3.924, 6.077], "face": "(01-11)", "cells_in_the_ending": 1, "outer_planes_before_relaxing": "O, LaO at 0.8 Å, La at 1.2 Å, O at 1.9 Å", "on_the_relaxed_bare_face": "each element's outermost atom lies at a depth of 0.0 Å for O and 0.6 Å for La", "hse06_gap_eV": 5.27, "r2scan_rvv10_gap_without_spin_orbit_coupling_eV": 4.18, "spin_orbit_coupling_included": true, "bare_ionisation_energy_eV": 5.93, "bare_electron_affinity_eV": 0.65}, "film": {"formula": "AlNbO4", "space_group": "C2/m", "lattice_lengths_A": [12.107, 3.755, 6.469], "face": "(20-1)", "cells_in_the_ending": 1, "outer_planes_before_relaxing": "O, Nb at 0.6 Å, O₂ at 1.7 Å, AlO at 2.4 Å (the cut goes through a plane of Nb₂O, and leaves it partly filled, with Nb)", "on_the_relaxed_bare_face": "each element's outermost atom lies at a depth of 0.0 Å for O, 0.8 Å for Nb and 2.8 Å for Al", "note": "The lattice lengths are the unstrained crystal's, and the bare levels the strained film's.", "hse06_gap_eV": 5.12, "r2scan_rvv10_gap_without_spin_orbit_coupling_eV": 4.04, "spin_orbit_coupling_included": true, "bare_ionisation_energy_eV": 7.23, "bare_electron_affinity_eV": 2.11}, "fit": "2 cells of AlNbO₄(20-1) on 2 of La₂O₃(01-11), with [010] along [1-213], in 54.6 Å² and 166 atoms; the film is strained by +3.0% and −4.3% in the plane and +0.9% along its normal", "values": {"valence_offset_eV": -0.2, "conduction_offset_eV": -0.35, "work_of_separation_J_per_m2": 0.88, "shortest_distance_across_A": 2.0, "interface_dipole_eV": 1.1, "alignment": "staggered (type II), with the lower conduction edge in AlNbO₄ and the higher valence edge in La₂O₃"}, "standard_errors": {}, "definitions": {"valence_offset_eV": "The film's valence edge less the substrate's.", "conduction_offset_eV": "The film's conduction edge less the substrate's.", "work_of_separation_J_per_m2": "The energy to part the interface into two relaxed slabs, with the film still strained.", "shortest_distance_across_A": "The shortest distance between an atom of the substrate and one of the film.", "interface_dipole_eV": "How far joining raises the film's levels against the substrate's, from where a common vacuum level puts them."}, "search": ["the learned potential PET-MAD, with D3's dispersion, relaxed 32 placings, and has a work of separation of 0.86 J/m² for this one", "La₂O₃ ends, before relaxing and in one cell of its face, in O, LaO at 0.8 Å, La at 1.2 Å, O at 1.9 Å", "AlNbO₄ ends, before relaxing and in one cell of its face, in O, Nb at 0.6 Å, O₂ at 1.7 Å, AlO at 2.4 Å (the cut goes through a plane of Nb₂O, and leaves it partly filled, with Nb)"], "other_endings": [], "bonding": "shortest distance across 2.00 Å (Nb–O, the film's atom first); contacts within 1.17 times their covalent radii and 0.7 Å of both atoms' shortest: Nb–O 1.8 per nm² at 2.00 Å, O–La 3.7 per nm² at 2.55 Å", "structure": {"cell_A": [[-1.962, 6.963, 0.0], [-7.848, 0.0, 0.0], [0.0, 0.0, 56.0]], "symbols": "O La O La O O La O La O O La O La O O La O La O O La O La O O La O La O O La O La O O La O La O O La O La O O La O La O O La O La O O La O La O O La O La O O La O La O O Nb O O O Al Al O O O O Nb Nb O O O O Al Al O O O O Nb Nb O O O O Al Al O O O O Nb Nb O O O O Al Al O O O Nb O O Nb O O O Al Al O O O O Nb Nb O O O O Al Al O O O O Nb Nb O O O O Al Al O O O O Nb Nb O O O O Al Al O O O Nb O", "substrate_atoms": 70, "positions_from_the_learned_potential_A": [[-1.96, 5.97, 6.77], [-7.85, 4.84, 7.36], [-1.96, 2.83, 7.78], [-7.85, 1.05, 7.91], [-3.92, 6.9, 8.56], [-7.85, 4.35, 9.63], [-1.96, 3.18, 10.25], [-7.85, 1.31, 10.46], [-7.85, 6.43, 10.84], [-1.96, 5.31, 11.48], [-1.96, 2.65, 12.58], [-7.85, 1.53, 13.25], [-7.85, 6.63, 13.51], [-1.96, 4.78, 13.77], [-7.85, 3.65, 14.44], [-7.85, 0.99, 15.54], [-7.85, 6.83, 16.21], [-1.96, 4.98, 16.47], [-7.85, 3.12, 16.73], [-1.96, 1.99, 17.4], [-7.85, 6.3, 18.51], [-1.96, 5.17, 19.18], [-7.85, 3.32, 19.44], [-1.96, 1.46, 19.7], [-7.85, 0.34, 20.37], [-1.96, 4.64, 21.47], [-7.84, 3.51, 22.14], [-1.98, 1.71, 22.52], [-1.95, 6.78, 22.67], [-7.84, 5.62, 23.3], [-7.82, 3.02, 24.44], [-2.01, 1.96, 25.07], [-3.87, 0.21, 25.13], [-7.95, 5.15, 25.58], [-1.99, 4.02, 26.15], [-5.89, 5.97, 6.77], [-3.93, 4.84, 7.36], [-5.88, 2.83, 7.78], [-3.93, 1.05, 7.91], [-7.85, 6.9, 8.56], [-3.92, 4.35, 9.63], [-5.89, 3.18, 10.25], [-3.93, 1.31, 10.46], [-3.92, 6.43, 10.84], [-5.88, 5.31, 11.48], [-5.89, 2.65, 12.58], [-3.92, 1.53, 13.25], [-3.92, 6.63, 13.51], [-5.89, 4.78, 13.77], [-3.92, 3.65, 14.44], [-3.92, 0.99, 15.54], [-3.92, 6.83, 16.21], [-5.89, 4.98, 16.47], [-3.92, 3.12, 16.73], [-5.89, 1.99, 17.4], [-3.92, 6.3, 18.51], [-5.89, 5.17, 19.18], [-3.92, 3.32, 19.44], [-5.89, 1.46, 19.7], [-3.92, 0.34, 20.37], [-5.88, 4.64, 21.47], [-3.92, 3.52, 22.13], [-5.88, 1.67, 22.46], [-5.88, 6.77, 22.68], [-3.91, 5.62, 23.33], [-3.97, 3.1, 24.44], [-5.86, 1.87, 25.07], [-7.84, 0.03, 25.18], [-3.85, 5.21, 25.6], [-5.88, 3.98, 26.3], [-7.61, 1.66, 49.23], [-9.14, 6.87, 48.43], [-2.78, 6.52, 47.5], [-5.83, 0.21, 47.31], [-3.18, 0.83, 46.67], [-4.22, 6.17, 46.41], [-4.78, 0.4, 45.76], [-5.9, 5.72, 45.53], [-3.36, 6.38, 44.82], [-6.36, 0.02, 44.79], [-3.83, 0.65, 43.97], [-9.72, 6.67, 43.72], [-5.18, 5.91, 43.34], [-8.13, 1.48, 43.08], [-5.59, 2.11, 42.25], [-3.7, 6.18, 42.24], [-9.06, 6.85, 41.58], [-7.19, 1.73, 41.37], [-2.91, 6.39, 40.59], [-1.04, 1.28, 40.38], [-6.4, 1.94, 39.71], [-4.51, 6.01, 39.7], [-1.96, 6.66, 38.88], [-5.9, 5.71, 38.61], [-8.23, 1.47, 38.25], [-4.32, 0.51, 37.98], [-1.78, 1.16, 37.16], [-6.75, 1.75, 37.14], [-5.24, 5.89, 36.48], [-3.37, 0.78, 36.27], [-5.96, 1.96, 35.49], [-5.07, 0.33, 35.29], [-2.59, 0.98, 34.62], [-7.56, 1.58, 34.61], [-5.97, 5.69, 33.79], [-1.1, 1.28, 33.53], [-4.41, 0.51, 33.18], [-2.52, 6.5, 32.89], [-5.89, 0.14, 32.26], [-2.99, 0.79, 31.98], [-0.42, 1.47, 31.39], [-9.38, 6.77, 31.21], [-2.03, 1.01, 30.45], [-3.07, 6.35, 30.19], [-6.27, 0.24, 29.85], [-3.31, 0.66, 29.22], [-4.99, 0.34, 28.63], [-5.59, 1.84, 27.6], [-8.59, 5.14, 49.23], [-8.16, 3.39, 48.43], [-1.79, 3.04, 47.5], [-6.81, 3.69, 47.31], [-4.16, 4.31, 46.67], [-3.24, 2.69, 46.41], [-5.76, 3.88, 45.76], [-4.92, 2.24, 45.53], [-2.38, 2.9, 44.82], [-7.34, 3.5, 44.79], [-4.81, 4.14, 43.97], [-8.74, 3.19, 43.72], [-4.2, 2.43, 43.34], [-9.11, 4.96, 43.08], [-6.58, 5.59, 42.25], [-2.72, 2.7, 42.24], [-8.08, 3.36, 41.58], [-8.17, 5.22, 41.37], [-1.93, 2.91, 40.59], [-2.02, 4.76, 40.38], [-7.38, 5.42, 39.71], [-3.53, 2.53, 39.7], [-0.98, 3.18, 38.88], [-4.92, 2.23, 38.61], [-9.21, 4.95, 38.25], [-5.3, 4.0, 37.98], [-2.76, 4.64, 37.16], [-7.73, 5.23, 37.14], [-4.26, 2.41, 36.48], [-4.35, 4.26, 36.27], [-6.94, 5.44, 35.49], [-6.05, 3.81, 35.29], [-3.57, 4.46, 34.62], [-8.54, 5.06, 34.61], [-5.01, 2.23, 33.78], [-2.08, 4.74, 33.53], [-5.4, 3.99, 33.12], [-1.52, 3.03, 32.91], [-6.81, 3.68, 32.04], [-3.96, 4.27, 31.96], [-9.21, 4.93, 31.34], [-8.35, 3.3, 31.05], [-3.04, 4.5, 30.41], [-2.11, 2.88, 30.16], [-7.28, 3.39, 29.46], [-4.41, 4.2, 29.09], [-5.97, 3.76, 28.28], [-6.93, 5.59, 27.86]], "relaxed_positions_A": [[-1.96, 5.97, 6.77], [-7.85, 4.84, 7.36], [-1.96, 2.83, 7.78], [-7.85, 1.05, 7.91], [-3.92, 6.9, 8.56], [-7.85, 4.35, 9.63], [-1.96, 3.18, 10.25], [-7.85, 1.31, 10.46], [-7.85, 6.43, 10.84], [-1.96, 5.31, 11.48], [-1.96, 2.65, 12.58], [-7.85, 1.53, 13.25], [-7.85, 6.63, 13.51], [-1.96, 4.78, 13.77], [-7.85, 3.65, 14.44], [-7.85, 0.99, 15.54], [-7.85, 6.83, 16.21], [-1.96, 4.98, 16.47], [-7.85, 3.12, 16.73], [-1.96, 1.99, 17.4], [-7.85, 6.3, 18.51], [-1.96, 5.17, 19.18], [-7.85, 3.32, 19.44], [-1.96, 1.46, 19.7], [-7.85, 0.34, 20.37], [-1.96, 4.61, 21.47], [-7.84, 3.49, 22.16], [-1.97, 1.68, 22.54], [-1.95, 6.75, 22.69], [-7.84, 5.6, 23.32], [-7.81, 2.99, 24.46], [-1.99, 1.92, 25.11], [-3.88, 0.16, 25.17], [-7.93, 5.13, 25.61], [-1.97, 3.99, 26.17], [-5.89, 5.97, 6.77], [-3.93, 4.84, 7.36], [-5.88, 2.83, 7.78], [-3.93, 1.05, 7.91], [-7.85, 6.9, 8.56], [-3.92, 4.35, 9.63], [-5.89, 3.18, 10.25], [-3.93, 1.31, 10.46], [-3.92, 6.43, 10.84], [-5.88, 5.31, 11.48], [-5.89, 2.65, 12.58], [-3.92, 1.53, 13.25], [-3.92, 6.63, 13.51], [-5.89, 4.78, 13.77], [-3.92, 3.65, 14.44], [-3.92, 0.99, 15.54], [-3.92, 6.83, 16.21], [-5.89, 4.98, 16.47], [-3.92, 3.12, 16.73], [-5.89, 1.99, 17.4], [-3.92, 6.3, 18.51], [-5.89, 5.17, 19.18], [-3.92, 3.32, 19.44], [-5.89, 1.46, 19.7], [-3.92, 0.34, 20.37], [-5.88, 4.61, 21.46], [-3.92, 3.5, 22.15], [-5.87, 1.65, 22.47], [-5.87, 6.75, 22.69], [-3.91, 5.6, 23.35], [-3.96, 3.05, 24.46], [-5.85, 1.84, 25.1], [-7.85, -0.0, 25.19], [-3.84, 5.17, 25.63], [-5.87, 3.95, 26.33], [-7.64, 1.64, 49.25], [-9.17, 6.85, 48.45], [-2.81, 6.5, 47.53], [-5.87, 0.2, 47.34], [-3.21, 0.81, 46.7], [-4.26, 6.15, 46.43], [-4.81, 0.38, 45.78], [-5.93, 5.7, 45.55], [-3.39, 6.36, 44.84], [-6.39, 0.01, 44.82], [-3.87, 0.64, 43.99], [-9.75, 6.65, 43.74], [-5.22, 5.89, 43.36], [-8.17, 1.46, 43.1], [-5.63, 2.1, 42.28], [-3.73, 6.17, 42.26], [-9.09, 6.83, 41.6], [-7.22, 1.72, 41.39], [-2.95, 6.37, 40.61], [-1.08, 1.27, 40.4], [-6.44, 1.92, 39.74], [-4.54, 6.0, 39.72], [-1.99, 6.64, 38.9], [-5.94, 5.69, 38.64], [-8.26, 1.45, 38.27], [-4.35, 0.5, 38.01], [-1.81, 1.14, 37.18], [-6.78, 1.73, 37.17], [-5.27, 5.88, 36.5], [-3.41, 0.76, 36.3], [-5.99, 1.94, 35.52], [-5.11, 0.31, 35.31], [-2.62, 0.97, 34.64], [-7.59, 1.56, 34.63], [-6.01, 5.67, 33.81], [-1.13, 1.26, 33.55], [-4.42, 0.49, 33.21], [-2.51, 6.49, 32.92], [-5.88, 0.13, 32.25], [-2.97, 0.78, 32.04], [-0.42, 1.45, 31.42], [-9.4, 6.75, 31.23], [-2.05, 1.0, 30.49], [-3.1, 6.33, 30.22], [-6.35, 0.17, 29.82], [-3.37, 0.65, 29.31], [-5.02, 0.3, 28.67], [-5.61, 1.8, 27.64], [-8.63, 5.12, 49.25], [-8.19, 3.37, 48.45], [-1.83, 3.02, 47.53], [-6.85, 3.68, 47.34], [-4.2, 4.29, 46.7], [-3.28, 2.67, 46.43], [-5.79, 3.87, 45.78], [-4.95, 2.22, 45.55], [-2.41, 2.88, 44.84], [-7.37, 3.49, 44.82], [-4.85, 4.12, 43.99], [-8.77, 3.17, 43.74], [-4.24, 2.41, 43.36], [-9.15, 4.94, 43.1], [-6.61, 5.58, 42.28], [-2.75, 2.69, 42.26], [-8.11, 3.35, 41.6], [-8.2, 5.2, 41.39], [-1.96, 2.89, 40.61], [-2.06, 4.75, 40.4], [-7.42, 5.4, 39.74], [-3.56, 2.51, 39.72], [-1.01, 3.16, 38.9], [-4.96, 2.21, 38.64], [-9.24, 4.93, 38.27], [-5.34, 3.98, 38.01], [-2.79, 4.62, 37.18], [-7.76, 5.21, 37.17], [-4.29, 2.39, 36.5], [-4.39, 4.24, 36.3], [-6.98, 5.42, 35.52], [-6.09, 3.79, 35.31], [-3.6, 4.45, 34.64], [-8.57, 5.04, 34.63], [-5.05, 2.21, 33.81], [-2.11, 4.72, 33.55], [-5.41, 3.97, 33.16], [-1.52, 3.02, 32.93], [-6.81, 3.66, 32.08], [-3.96, 4.25, 32.0], [-9.22, 4.91, 31.37], [-8.36, 3.28, 31.07], [-3.05, 4.47, 30.43], [-2.12, 2.86, 30.19], [-7.29, 3.36, 29.49], [-4.41, 4.16, 29.11], [-5.97, 3.72, 28.31], [-6.89, 5.55, 27.9]], "largest_force_eV_per_A": 0.067}, "notes_on_the_results": {"warnings": ["AlNbO₄'s bare levels, and so the dipole, are those of its partly filled plane, and may be far from a real surface's. So may the line-up, where the crystals hardly bond."]}, "run_times": ["structure search with the learned potential PET-MAD and D3 (166 atoms): 449 s on 16 vCPUs (AMD EPYC).", "r²SCAN+rVV10 potentials and edges of a bulk crystal in our DFT code, 2 runs (5 to 12 atoms): 6 s each on 16 vCPUs (AMD EPYC).", "HSE06 band edges of a bulk crystal in our DFT code, 2 runs (5 to 12 atoms): 7 to 10 s each on 16 vCPUs (AMD EPYC).", "r²SCAN+rVV10 relaxation of a slab in our DFT code, 3 runs (70 to 166 atoms): 42 to 236 s each on 16 vCPUs (AMD EPYC, Intel Xeon).", "r²SCAN+rVV10 single point of a slab in our DFT code, 3 runs (70 to 166 atoms): 47 to 322 s each on 16 vCPUs (AMD EPYC, Intel Xeon)."]}